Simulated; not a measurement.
{"series": "Adsorption of H2 on the Cl-ended (100) faces of Si and Ge", "what_changes": "the share of Ge", "about": "These values are gathered from the members' own records, and the series may have further members that aren't given here. A pair of members is compared in the methods that have both. The methods disagree on it if two put it in opposite orders, each by more than any stated margin, and it's otherwise too close to tell if one is within that margin. Signs are counted likewise. A percentage is null where the mean size is within the margin. Agreement between methods doesn't show that they're right.", "quantities": [{"quantity": "adsorption energy, in eV", "methods_and_checks": ["Plane-wave PAW DFT, with one adsorbate in a periodic slab's cell. A learned potential proposed the poses, r²SCAN+rVV10 relaxed the best, and the other functionals took its lowest structure, which they relaxed again on metals and left as it was elsewhere, so another form may be lower in them. Each value is for the lowest structure found in which the adsorbate stays whole, counted from the clean slab and the free adsorbate, and is negative for binding. A member that reacted in every start, or in effect in its lowest structure, is missing. Reactions weren't searched for and no barrier was calculated, so a member with no remark on a lower product may be only metastable too. Members can also differ in their cell, as each one's coverage shows, and unlike surfaces in their slab's thickness and in how fully they're ended."], "members": [{"member": "Si(100)-(2×1), with one Cl on each dimer atom", "note": "0.8 per nm²; no bond to the surface; its class is unchecked against measurements", "r²SCAN+rVV10": -0.04, "rev-vdW-DF2": -0.04, "RPBE-D3": -0.06, "HSE06-D3": -0.06, "ωB97M-V": -0.05}, {"member": "Si₀.₅Ge₀.₅(100)-(2×1), with one Cl on each dimer atom", "note": "0.8 per nm²; no bond to the surface; its class is unchecked against measurements", "r²SCAN+rVV10": -0.04, "rev-vdW-DF2": -0.04, "RPBE-D3": -0.06, "HSE06-D3": -0.06, "ωB97M-V": -0.05}, {"member": "Ge(100)-(2×1), with one Cl on each dimer atom", "note": "0.8 per nm²; no bond to the surface; its class is unchecked against measurements", "r²SCAN+rVV10": -0.04, "rev-vdW-DF2": -0.04, "RPBE-D3": -0.05, "HSE06-D3": -0.06, "ωB97M-V": -0.05}], "agreement": {"margin": 0.05, "all methods": {"on_each_member's_sign": {"agree": 0, "disagree": 0, "too_close_to_tell": 3}, "on_each_pair's_order": {"agree": 0, "disagree": 0, "too_close_to_tell": 3}}, "rev-vdW-DF2 against r²SCAN+rVV10": {"on_each_member's_sign": {"agree": 0, "disagree": 0, "too_close_to_tell": 3}, "on_each_pair's_order": {"agree": 0, "disagree": 0, "too_close_to_tell": 3}, "mean_difference": 0.0, "mean_absolute_difference_as_percent_of_the_mean_size": null, "mean_absolute_difference_in_changes_between_members_as_percent_of_their_mean_size": null}, "RPBE-D3 against r²SCAN+rVV10": {"on_each_member's_sign": {"agree": 0, "disagree": 0, "too_close_to_tell": 3}, "on_each_pair's_order": {"agree": 0, "disagree": 0, "too_close_to_tell": 3}, "mean_difference": -0.0167, "mean_absolute_difference_as_percent_of_the_mean_size": null, "mean_absolute_difference_in_changes_between_members_as_percent_of_their_mean_size": null}, "HSE06-D3 against r²SCAN+rVV10": {"on_each_member's_sign": {"agree": 0, "disagree": 0, "too_close_to_tell": 3}, "on_each_pair's_order": {"agree": 0, "disagree": 0, "too_close_to_tell": 3}, "mean_difference": -0.02, "mean_absolute_difference_as_percent_of_the_mean_size": null, "mean_absolute_difference_in_changes_between_members_as_percent_of_their_mean_size": null}, "ωB97M-V against r²SCAN+rVV10": {"on_each_member's_sign": {"agree": 0, "disagree": 0, "too_close_to_tell": 3}, "on_each_pair's_order": {"agree": 0, "disagree": 0, "too_close_to_tell": 3}, "mean_difference": -0.01, "mean_absolute_difference_as_percent_of_the_mean_size": null, "mean_absolute_difference_in_changes_between_members_as_percent_of_their_mean_size": null}}}]}